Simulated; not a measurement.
{"material": "Cmc2₁ K₂Se₃(110) on P4mm PbTiO₃(100)", "family": "junctions of semiconductors and insulators", "design": {"substrate": "PbTiO3", "film": "K2Se3", "fit": 1}, "method": "One abrupt interface between two stoichiometric slabs in vacuum, at 0 K, with the film strained to the substrate. Indices are on the axes of each space group's standard setting. Each crystal was relaxed beforehand in r²SCAN+rVV10 in VASP. The learned potential PET-MAD ranked its faces and endings, and with D3 chose the arrangement, and but for magnetic metals and some other magnets set the film's thinning and inner displacements and each slab's far face, which DFT holds as they are. r²SCAN+rVV10 in our DFT code (PAW, 480 eV, dipole correction) relaxed up to 6 Å on each side of the interface, and the same atoms of each slab alone, for up to three pairs of endings. The values are those of the pair with the highest work of separation less the cost of its two cuts, which is the potential's less what the bare slabs gain in DFT. Band edges are those of the unstrained bulk crystals in HSE06, plus any spin–orbit shift from r²SCAN in VASP, lined up by the atoms' potentials in each slab's middle, and followed to the interface along any field there.", "check_against_measurements": {"summary": "The valence offsets were compared with published measurements on 103 pairs, whatever face was measured, and the conduction offsets on 40, many of them derived from measured gaps. They were 0.91 and 0.93 eV off (root mean square). Half of the valence offsets were within 0.38 eV, but 19 missed by over 1 eV, and the worst by 3.9 eV. Sorted afterwards, those with a face that is said to be made neutral by a partly filled plane, or with a warning of a field, did no better than predicting no change, and those with a gap of over 6 eV were about 1.2 eV off. The work and the dipole are unchecked. About a fifth of the library was added after this comparison: most of its magnets, ordered alloys and semimetals, every crystal of over 24 atoms, and those with Pr, Nd or a noble gas.", "properties": {"valence offset": {"bar": "missed, with a mean error in a change of 0.92 eV, against a bar of 0.35 and 1.76 for predicting no change", "least_change_taken_as_resolved": "0.95 eV"}, "conduction offset": {"bar": "missed, with a mean error in a change of 0.70 eV, against a bar of 0.35 and 1.42 for predicting no change", "least_change_taken_as_resolved": "0.95 eV"}}}, "warnings": ["Nothing tests how far the two crystals would react in time, or whether this interface could be grown. Other faces, endings or oxygen contents can give very different values."], "substrate": {"formula": "PbTiO3", "space_group": "P4mm", "lattice_lengths_A": [3.895, 3.895, 4.133], "face": "(100)", "cells_in_the_ending": 1, "outer_planes_before_relaxing": "TiO₂, PbO at 1.9 Å", "on_the_relaxed_bare_face": "each element's outermost atom lies at a depth of 0.0 Å for O, 0.2 Å for Ti and 1.8 Å for Pb", "hse06_gap_eV": 2.86, "r2scan_rvv10_gap_without_spin_orbit_coupling_eV": 2.0, "spin_orbit_coupling_included": true, "bare_ionisation_energy_eV": 6.13, "bare_electron_affinity_eV": 3.27}, "film": {"formula": "K2Se3", "space_group": "Cmc2_1", "lattice_lengths_A": [7.626, 10.361, 7.578], "face": "(110)", "cells_in_the_ending": 1, "outer_planes_before_relaxing": "KSe, Se at 1.3 Å, KSe at 2.0 Å", "on_the_relaxed_bare_face": "each element's outermost atom lies at a depth of 0.0 Å for Se and 0.2 Å for K", "note": "The lattice lengths are the unstrained crystal's, and the bare levels the strained film's.", "hse06_gap_eV": 1.48, "r2scan_rvv10_gap_without_spin_orbit_coupling_eV": 0.92, "spin_orbit_coupling_included": true, "bare_ionisation_energy_eV": 4.73, "bare_electron_affinity_eV": 3.25}, "fit": "2 cells of K₂Se₃(110) on 6 of PbTiO₃(100), with [001] along [010], in 96.6 Å² and 230 atoms; the film is strained by +2.8% and −3.6% in the plane and +0.9% along its normal", "values": {"valence_offset_eV": 0.99, "conduction_offset_eV": -0.38, "work_of_separation_J_per_m2": 0.51, "shortest_distance_across_A": 2.63, "interface_dipole_eV": -0.41, "alignment": "straddling (type I), with the lower conduction edge in K₂Se₃ and the higher valence edge in K₂Se₃"}, "standard_errors": {}, "definitions": {"valence_offset_eV": "The film's valence edge less the substrate's.", "conduction_offset_eV": "The film's conduction edge less the substrate's.", "work_of_separation_J_per_m2": "The energy to part the interface into two relaxed slabs, with the film still strained.", "shortest_distance_across_A": "The shortest distance between an atom of the substrate and one of the film.", "interface_dipole_eV": "How far joining raises the film's levels against the substrate's, from where a common vacuum level puts them."}, "search": ["the learned potential PET-MAD, with D3's dispersion, relaxed 32 placings of 2 pairs of endings, and has a work of separation of 0.53 J/m² for this one", "PbTiO₃ ends, before relaxing and in one cell of its face, in TiO₂, PbO at 1.9 Å", "K₂Se₃ ends, before relaxing and in one cell of its face, in KSe, Se at 1.3 Å, KSe at 2.0 Å"], "other_endings": ["in the same DFT with PbTiO₃ ending in PbO, TiO₂ at 1.9 Å, which ranks 0.22 J/m² behind: valence offset +0.28 eV, conduction offset −1.09 eV, dipole −0.12 eV and work of separation 0.30 J/m², with a bare ionisation energy of 5.13 eV for PbTiO₃ and K–O nearest across (its joined cell's furthest atom, of Se, moved 0.36 Å)"], "bonding": "shortest distance across 2.63 Å (Se–Ti, the film's atom first); contacts within 1.17 times their covalent radii and 0.7 Å of both atoms' shortest: Se–Ti 3.1 per nm² at 2.63–2.97 Å, K–O 9.3 per nm² at 2.64–3.13 Å, K–Ti 1.0 per nm² at 3.36 Å", "structure": {"cell_A": [[7.791, 0.0, 0.0], [0.0, 12.399, 0.0], [0.0, 0.0, 57.6]], "symbols": "Pb O Ti O O Pb O Ti O O Pb O Ti O O Pb O Ti O O Pb O Ti O O Pb O Ti O O Pb O Ti O O Pb O Ti O O Pb O Ti O O Pb O Ti O O Pb O Ti O O Pb O Ti O O Pb O Ti O O Pb O Ti O O Pb O Ti O O Pb O Ti O O Pb O Ti O O Pb O Ti O O Pb O Ti O O Pb O Ti O O Pb O Ti O O Pb O Ti O O Pb O Ti O O Pb O Ti O O Pb O Ti O O Pb O Ti O O Pb O Ti O O Pb O Ti O O Pb O Ti O O Pb O Ti O O K Se Se K Se Se K Se Se K K Se Se K Se Se K Se Se K K Se Se K Se Se K Se Se K K Se Se K Se Se K Se Se K K Se Se K Se Se K Se Se K K Se Se K Se Se K Se Se K K Se Se K Se Se K Se Se K K Se Se K Se Se K Se Se K", "substrate_atoms": 150, "positions_from_the_learned_potential_A": [[0.01, 12.23, 7.03], [1.95, 2.58, 7.02], [1.95, 2.21, 8.87], [1.94, 0.44, 8.88], [7.79, 2.58, 8.9], [0.01, 12.38, 10.9], [1.94, 2.56, 10.87], [1.95, 2.23, 12.81], [1.95, 0.44, 12.81], [0.0, 2.54, 12.81], [0.0, 0.02, 14.75], [1.95, 2.54, 14.75], [1.95, 2.23, 16.7], [1.95, 0.44, 16.7], [0.0, 2.54, 16.7], [0.0, 0.02, 18.65], [1.95, 2.54, 18.65], [1.95, 2.24, 20.54], [1.96, 0.48, 20.53], [0.0, 2.56, 20.6], [7.75, 0.11, 22.57], [1.98, 2.46, 22.52], [1.98, 2.22, 24.32], [1.94, 0.45, 24.6], [7.78, 2.45, 24.4], [0.01, 3.96, 7.03], [1.95, 6.71, 7.02], [1.95, 6.35, 8.87], [1.94, 4.57, 8.88], [7.79, 6.71, 8.9], [0.01, 4.12, 10.9], [1.94, 6.69, 10.87], [1.95, 6.36, 12.81], [1.95, 4.58, 12.81], [0.0, 6.68, 12.81], [0.0, 4.15, 14.75], [1.95, 6.68, 14.75], [1.95, 6.36, 16.7], [1.95, 4.58, 16.7], [0.0, 6.68, 16.7], [0.0, 4.15, 18.65], [1.95, 6.68, 18.65], [1.94, 6.35, 20.58], [1.96, 4.58, 20.57], [7.78, 6.64, 20.6], [7.74, 4.14, 22.65], [1.99, 6.55, 22.57], [1.97, 6.2, 24.35], [1.96, 4.44, 24.6], [0.05, 6.6, 24.56], [0.01, 8.09, 7.03], [1.95, 10.85, 7.02], [1.95, 10.48, 8.87], [1.94, 8.7, 8.88], [7.79, 10.84, 8.9], [0.01, 8.25, 10.9], [1.94, 10.82, 10.87], [1.95, 10.5, 12.81], [1.95, 8.71, 12.81], [0.0, 10.81, 12.81], [0.0, 8.28, 14.75], [1.95, 10.81, 14.75], [1.95, 10.5, 16.7], [1.95, 8.71, 16.7], [0.0, 10.81, 16.7], [0.0, 8.28, 18.65], [1.95, 10.81, 18.65], [1.95, 10.46, 20.55], [1.96, 8.71, 20.6], [7.78, 10.8, 20.61], [0.0, 8.46, 23.02], [2.06, 10.86, 22.49], [1.95, 10.71, 24.29], [1.93, 8.92, 24.51], [0.01, 10.85, 24.33], [3.9, 12.23, 7.03], [5.84, 2.58, 7.02], [5.85, 2.21, 8.87], [5.84, 0.44, 8.88], [3.89, 2.58, 8.9], [3.9, 12.38, 10.9], [5.84, 2.56, 10.87], [5.84, 2.23, 12.81], [5.84, 0.44, 12.81], [3.9, 2.54, 12.81], [3.9, 0.02, 14.75], [5.84, 2.54, 14.75], [5.84, 2.23, 16.7], [5.84, 0.44, 16.7], [3.9, 2.54, 16.7], [3.9, 0.02, 18.65], [5.84, 2.54, 18.65], [5.86, 2.27, 20.58], [5.83, 0.49, 20.64], [3.9, 2.56, 20.59], [3.96, 0.12, 22.41], [5.82, 2.61, 22.53], [5.88, 2.13, 24.47], [5.85, 0.4, 24.17], [3.9, 2.48, 24.51], [3.9, 3.96, 7.03], [5.84, 6.71, 7.02], [5.85, 6.35, 8.87], [5.84, 4.57, 8.88], [3.89, 6.71, 8.9], [3.9, 4.12, 10.9], [5.84, 6.69, 10.87], [5.84, 6.36, 12.81], [5.84, 4.58, 12.81], [3.9, 6.68, 12.81], [3.9, 4.15, 14.75], [5.84, 6.68, 14.75], [5.84, 6.36, 16.7], [5.84, 4.58, 16.7], [3.9, 6.68, 16.7], [3.9, 4.15, 18.65], [5.84, 6.68, 18.65], [5.87, 6.4, 20.62], [5.83, 4.62, 20.62], [3.89, 6.7, 20.61], [3.99, 4.16, 22.57], [5.76, 6.65, 22.66], [5.91, 6.31, 24.54], [5.84, 4.57, 24.56], [3.76, 6.63, 24.72], [3.9, 8.09, 7.03], [5.84, 10.85, 7.02], [5.85, 10.48, 8.87], [5.84, 8.7, 8.88], [3.89, 10.84, 8.9], [3.9, 8.25, 10.9], [5.84, 10.82, 10.87], [5.84, 10.5, 12.81], [5.84, 8.71, 12.81], [3.9, 10.81, 12.81], [3.9, 8.28, 14.75], [5.84, 10.81, 14.75], [5.84, 10.5, 16.7], [5.84, 8.71, 16.7], [3.9, 10.81, 16.7], [3.9, 8.28, 18.65], [5.84, 10.81, 18.65], [5.85, 10.44, 20.58], [5.83, 8.68, 20.59], [3.9, 10.83, 20.53], [3.92, 8.25, 22.68], [5.72, 10.76, 22.51], [5.76, 10.64, 24.41], [5.83, 8.85, 24.54], [3.89, 10.86, 24.71], [0.68, 9.92, 50.32], [1.41, 0.62, 50.58], [3.01, 1.73, 49.24], [6.64, 0.89, 48.38], [5.7, 10.15, 48.42], [1.81, 2.36, 47.28], [2.83, 11.63, 47.25], [7.09, 10.67, 46.55], [5.71, 12.21, 45.32], [4.48, 2.87, 45.24], [0.58, 1.54, 44.24], [1.81, 10.8, 44.17], [3.23, 12.3, 42.96], [6.7, 11.37, 42.26], [5.69, 2.03, 42.17], [1.83, 0.55, 41.13], [2.8, 9.79, 41.03], [7.09, 2.63, 40.34], [5.71, 10.37, 39.13], [4.48, 1.02, 39.05], [0.58, 12.09, 38.05], [1.81, 2.76, 37.97], [3.23, 10.46, 36.77], [6.7, 9.52, 36.06], [5.69, 0.19, 35.98], [1.83, 11.1, 34.94], [2.8, 1.75, 34.83], [7.09, 0.79, 34.14], [5.71, 2.32, 32.93], [4.48, 11.58, 32.85], [0.58, 10.35, 31.87], [1.84, 0.94, 31.8], [3.2, 2.37, 30.44], [6.84, 1.32, 29.96], [5.48, 10.79, 28.97], [1.62, 9.42, 28.85], [2.88, 0.05, 27.73], [6.57, 11.66, 27.05], [5.86, 1.56, 27.04], [3.76, 8.87, 26.48], [0.68, 3.72, 50.32], [1.41, 6.82, 50.58], [3.01, 7.93, 49.24], [6.64, 7.08, 48.38], [5.7, 3.95, 48.42], [1.81, 8.56, 47.28], [2.83, 5.43, 47.25], [7.09, 4.47, 46.55], [5.71, 6.01, 45.32], [4.48, 9.07, 45.24], [0.58, 7.74, 44.24], [1.81, 4.6, 44.17], [3.23, 6.1, 42.96], [6.7, 5.17, 42.26], [5.69, 8.23, 42.17], [1.83, 6.75, 41.13], [2.8, 3.59, 41.03], [7.09, 8.83, 40.34], [5.71, 4.17, 39.13], [4.48, 7.22, 39.05], [0.58, 5.89, 38.05], [1.81, 8.96, 37.97], [3.23, 4.26, 36.77], [6.7, 3.32, 36.06], [5.69, 6.39, 35.98], [1.83, 4.9, 34.94], [2.8, 7.95, 34.83], [7.09, 6.99, 34.14], [5.71, 8.52, 32.93], [4.48, 5.38, 32.85], [0.59, 4.04, 31.88], [1.87, 7.24, 31.83], [3.17, 8.8, 30.54], [6.71, 7.8, 29.93], [5.71, 4.47, 29.89], [1.72, 2.96, 28.66], [2.66, 6.08, 28.98], [7.12, 5.09, 28.09], [5.79, 6.78, 27.13], [4.02, 4.15, 26.57]], "relaxed_positions_A": [[0.01, 12.23, 7.03], [1.95, 2.58, 7.02], [1.95, 2.21, 8.87], [1.94, 0.44, 8.88], [7.79, 2.58, 8.9], [0.01, 12.38, 10.9], [1.94, 2.56, 10.87], [1.95, 2.23, 12.81], [1.95, 0.44, 12.81], [0.0, 2.54, 12.81], [0.0, 0.02, 14.75], [1.95, 2.54, 14.75], [1.95, 2.23, 16.7], [1.95, 0.44, 16.7], [0.0, 2.54, 16.7], [0.0, 0.02, 18.65], [1.95, 2.54, 18.65], [1.94, 2.24, 20.55], [1.96, 0.47, 20.55], [0.0, 2.55, 20.61], [7.75, 0.09, 22.59], [2.0, 2.46, 22.54], [1.94, 2.21, 24.34], [1.94, 0.45, 24.6], [7.8, 2.46, 24.39], [0.01, 3.96, 7.03], [1.95, 6.71, 7.02], [1.95, 6.35, 8.87], [1.94, 4.57, 8.88], [7.79, 6.71, 8.9], [0.01, 4.12, 10.9], [1.94, 6.69, 10.87], [1.95, 6.36, 12.81], [1.95, 4.58, 12.81], [0.0, 6.68, 12.81], [0.0, 4.15, 14.75], [1.95, 6.68, 14.75], [1.95, 6.36, 16.7], [1.95, 4.58, 16.7], [0.0, 6.68, 16.7], [0.0, 4.15, 18.65], [1.95, 6.68, 18.65], [1.94, 6.35, 20.57], [1.96, 4.58, 20.57], [7.79, 6.66, 20.6], [7.73, 4.16, 22.68], [2.0, 6.58, 22.56], [1.97, 6.26, 24.35], [1.97, 4.5, 24.59], [0.03, 6.62, 24.51], [0.01, 8.09, 7.03], [1.95, 10.85, 7.02], [1.95, 10.48, 8.87], [1.94, 8.7, 8.88], [7.79, 10.84, 8.9], [0.01, 8.25, 10.9], [1.94, 10.82, 10.87], [1.95, 10.5, 12.81], [1.95, 8.71, 12.81], [0.0, 10.81, 12.81], [0.0, 8.28, 14.75], [1.95, 10.81, 14.75], [1.95, 10.5, 16.7], [1.95, 8.71, 16.7], [0.0, 10.81, 16.7], [0.0, 8.28, 18.65], [1.95, 10.81, 18.65], [1.94, 10.47, 20.55], [1.95, 8.71, 20.6], [7.78, 10.8, 20.61], [-0.02, 8.4, 22.9], [2.04, 10.84, 22.51], [1.93, 10.63, 24.31], [1.94, 8.85, 24.48], [0.01, 10.82, 24.37], [3.9, 12.23, 7.03], [5.84, 2.58, 7.02], [5.85, 2.21, 8.87], [5.84, 0.44, 8.88], [3.89, 2.58, 8.9], [3.9, 12.38, 10.9], [5.84, 2.56, 10.87], [5.84, 2.23, 12.81], [5.84, 0.44, 12.81], [3.9, 2.54, 12.81], [3.9, 0.02, 14.75], [5.84, 2.54, 14.75], [5.84, 2.23, 16.7], [5.84, 0.44, 16.7], [3.9, 2.54, 16.7], [3.9, 0.02, 18.65], [5.84, 2.54, 18.65], [5.85, 2.26, 20.58], [5.83, 0.48, 20.65], [3.9, 2.55, 20.59], [3.93, 0.12, 22.47], [5.82, 2.6, 22.53], [5.85, 2.13, 24.46], [5.85, 0.4, 24.2], [3.91, 2.48, 24.53], [3.9, 3.96, 7.03], [5.84, 6.71, 7.02], [5.85, 6.35, 8.87], [5.84, 4.57, 8.88], [3.89, 6.71, 8.9], [3.9, 4.12, 10.9], [5.84, 6.69, 10.87], [5.84, 6.36, 12.81], [5.84, 4.58, 12.81], [3.9, 6.68, 12.81], [3.9, 4.15, 14.75], [5.84, 6.68, 14.75], [5.84, 6.36, 16.7], [5.84, 4.58, 16.7], [3.9, 6.68, 16.7], [3.9, 4.15, 18.65], [5.84, 6.68, 18.65], [5.86, 6.39, 20.62], [5.83, 4.61, 20.61], [3.89, 6.69, 20.59], [3.96, 4.16, 22.6], [5.77, 6.67, 22.63], [5.9, 6.33, 24.53], [5.84, 4.58, 24.54], [3.8, 6.65, 24.69], [3.9, 8.09, 7.03], [5.84, 10.85, 7.02], [5.85, 10.48, 8.87], [5.84, 8.7, 8.88], [3.89, 10.84, 8.9], [3.9, 8.25, 10.9], [5.84, 10.82, 10.87], [5.84, 10.5, 12.81], [5.84, 8.71, 12.81], [3.9, 10.81, 12.81], [3.9, 8.28, 14.75], [5.84, 10.81, 14.75], [5.84, 10.5, 16.7], [5.84, 8.71, 16.7], [3.9, 10.81, 16.7], [3.9, 8.28, 18.65], [5.84, 10.81, 18.65], [5.84, 10.46, 20.57], [5.83, 8.69, 20.59], [3.89, 10.82, 20.54], [3.91, 8.27, 22.66], [5.73, 10.75, 22.53], [5.77, 10.61, 24.4], [5.81, 8.83, 24.52], [3.88, 10.84, 24.71], [0.69, 10.01, 50.29], [1.41, 0.71, 50.56], [3.01, 1.82, 49.22], [6.64, 0.98, 48.36], [5.7, 10.24, 48.4], [1.81, 2.46, 47.26], [2.84, 11.72, 47.22], [7.09, 10.76, 46.53], [5.72, 12.3, 45.3], [4.48, 2.96, 45.22], [0.59, 1.63, 44.22], [1.81, 10.89, 44.14], [3.23, 12.39, 42.94], [6.71, 11.46, 42.23], [5.69, 2.12, 42.15], [1.83, 0.64, 41.11], [2.81, 9.88, 41.0], [7.1, 2.72, 40.31], [5.72, 10.46, 39.1], [4.48, 1.12, 39.02], [0.59, 12.18, 38.02], [1.81, 2.85, 37.95], [3.23, 10.55, 36.75], [6.71, 9.61, 36.04], [5.69, 0.28, 35.96], [1.83, 11.2, 34.92], [2.81, 1.84, 34.81], [7.1, 0.88, 34.12], [5.72, 2.42, 32.91], [4.48, 11.67, 32.83], [0.6, 10.39, 31.84], [1.83, 1.01, 31.8], [3.2, 2.38, 30.4], [6.85, 1.35, 30.0], [5.48, 10.84, 29.01], [1.59, 9.43, 28.78], [2.95, 0.08, 27.54], [6.58, 11.64, 27.07], [5.98, 1.56, 27.05], [3.8, 8.87, 26.49], [0.69, 3.81, 50.29], [1.41, 6.91, 50.56], [3.01, 8.02, 49.22], [6.64, 7.18, 48.36], [5.7, 4.04, 48.4], [1.81, 8.66, 47.26], [2.84, 5.52, 47.22], [7.09, 4.56, 46.53], [5.72, 6.1, 45.3], [4.48, 9.16, 45.22], [0.59, 7.83, 44.22], [1.81, 4.7, 44.14], [3.23, 6.19, 42.94], [6.71, 5.26, 42.23], [5.69, 8.32, 42.15], [1.83, 6.84, 41.11], [2.81, 3.68, 41.0], [7.1, 8.92, 40.31], [5.72, 4.26, 39.1], [4.48, 7.32, 39.02], [0.59, 5.98, 38.02], [1.81, 9.05, 37.95], [3.23, 4.35, 36.75], [6.71, 3.42, 36.04], [5.69, 6.48, 35.96], [1.83, 5.0, 34.92], [2.81, 8.04, 34.81], [7.1, 7.08, 34.12], [5.72, 8.62, 32.91], [4.48, 5.47, 32.83], [0.61, 4.1, 31.85], [1.86, 7.28, 31.79], [3.16, 8.82, 30.47], [6.73, 7.82, 29.93], [5.67, 4.49, 29.87], [1.72, 2.93, 28.6], [2.68, 6.07, 28.94], [7.13, 5.07, 28.1], [5.86, 6.81, 27.11], [4.06, 4.16, 26.56]], "largest_force_eV_per_A": 0.044}, "run_times": ["structure search with the learned potential PET-MAD and D3 (230 atoms): 650 s on 16 vCPUs (AMD EPYC).", "r²SCAN+rVV10 potentials and edges of a bulk crystal in our DFT code, 2 runs (5 to 10 atoms): 4 to 14 s each on 16 vCPUs (AMD EPYC).", "HSE06 band edges of a bulk crystal in our DFT code, 2 runs (5 to 10 atoms): 10 to 18 s each on 16 vCPUs (AMD EPYC).", "r²SCAN+rVV10 relaxation of a slab in our DFT code, 5 runs (80 to 230 atoms): 124 to 899 s each on 16 vCPUs (AMD EPYC).", "r²SCAN+rVV10 single point of a slab in our DFT code, 5 runs (80 to 230 atoms): 97 to 562 s each on 16 vCPUs (AMD EPYC, Intel Xeon)."]}